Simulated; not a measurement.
{"formula": "Hf2ZrRh4Si4", "space_group": "Immm", "property": "orbital make-up of the electronic states", "method": {"name": "r²SCAN, with Löwdin's projections of the states", "program": "our DFT code", "known_error": "In our tests on 61 crystals, our DFT code and VASP agreed within 0.05 eV on a centre and 1 point on a share nine times in ten, but another choice of orbitals often changes a share by 10 to 60% of itself, and typically moves a centre by 0.1 eV, or by 0.3 for an early metal's d and 0.7 for a metal's p."}, "notes": ["Our DFT code projects the states on free atoms' orbitals, made orthogonal by Löwdin's method, and our own script averages over energy, so counts and shares are approximate.", "A shell's centre is the mean energy of the middle 80% of its filled states, over all its element's atoms, and its marks are the means around their 10% and 90% points. Its count includes its share of the bonds, so a formally empty shell has one too.", "Energies are from the Fermi level, and states are counted down to −12 eV, or −17 for Hf 5d, Zr 4d and Si 3p. A shell may have gaps between its marks, so its centre is a mean and needn't be a level. Weight in a distant band can pull a mark far out, and the centre too.", "Densities of states are of both spins, and are converged to about 5%, except beside narrow peaks and in dips. Those at the Fermi level are averaged over about 0.1 eV, so beside a steep edge they take in its tail.", "The rest of the states lies in shells that aren't named, such as most elements' outer s, or in no orbital, as between the atoms. Most metals' empty p shells aren't projected on, so their neighbours' counts and shares take in part of that weight.", "These states are calculated without spin–orbit coupling, which would split Hf 5d."], "structure": {"cell": {"a": 3.835, "b": 6.831, "c": 12.967}, "sites": [["Hf", "4i", 0, 0, 0.3772], ["Zr", "2b", 0, 0.5, 0.5], ["Rh", "8l", 0, 0.2028, 0.1728], ["Si", "4g", 0, 0.3122, 0], ["Si", "4j", 0.5, 0, 0.2188]], "relaxed_in": "r²SCAN", "starting_structure": "a guess, made by putting other elements into another crystal's structure, and relaxing or resizing it with learned potentials"}, "values": {"filled_shells": {"Hf 5d": {"electrons_per_atom": 3.0, "centre_eV": -3.03, "lower_mark_eV": -7.5, "upper_mark_eV": -0.6}, "Zr 4d": {"electrons_per_atom": 3.1, "centre_eV": -2.39, "lower_mark_eV": -6.2, "upper_mark_eV": -0.3}, "Rh 4d": {"electrons_per_atom": 8.3, "centre_eV": -3.28, "lower_mark_eV": -5.5, "upper_mark_eV": -1.2}, "Si 3p": {"electrons_per_atom": 2.9, "centre_eV": -3.92, "lower_mark_eV": -6.3, "upper_mark_eV": -1.0}}, "states_at_the_fermi_level_per_eV_per_atom": 0.48, "mean_states_per_eV_per_atom_in_ranges_from_the_fermi_level": {"−1.5 to 0 eV": 0.61, "−0.3 to 0 eV": 0.48, "0 to 0.3 eV": 0.46, "0 to 1.5 eV": 0.41}, "shares_at_the_fermi_level_percent": {"Rh 4d": 35, "Si 3p": 21, "Zr 4d": 20, "Hf 5d": 17, "the rest": 7}, "states_at_the_fermi_level_per_eV_per_atom_of_its_element": {"Hf 5d": 0.46, "Zr 4d": 1.03, "Rh 4d": 0.46, "Si 3p": 0.27}}, "ground_state": {"method": "r²SCAN", "program": "our DFT code", "energy_above_hull_meV_per_atom": 9, "magnetic_order": "none"}, "notes_on_the_results": {"notes": ["Within 1.5 eV of the Fermi level the density of states, per eV and atom and averaged over about 0.1 eV, is highest (1.02) at −1.25 eV. Within 1.5 eV of the Fermi level it is lowest (0.21) at +1.05 eV."]}, "run_times": {"this_property": ["Our DFT code, r²SCAN single point with density of states (11 atoms, 10×10×10 k-mesh, 18×18×18 k-mesh for the density of states): 70 s on 16 vCPUs (AMD EPYC)."]}}